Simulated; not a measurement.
{"formula": "Y4TiIr5", "space_group": "P4/mmm", "property": "plasma frequency and Fermi velocity", "method": {"name": "r²SCAN", "program": "The DFT code and BoltzTraP2 26.3.1", "known_error": "In our tests on 28 metals, its plasma frequencies missed the measured ones by 13% in the median and were mostly too high, most of all in the magnets Fe and FeSn, at 1.7 and 2.6 times the measured."}, "notes": ["BoltzTraP2 interpolated the bands from 1764 irreducible k-points. The sums over the Fermi surface are at 300 K, without spin–orbit coupling. The plasma frequency is Drude's, unscreened. All electrons are taken to have one mean free path λ, which isn't calculated. Correlations that make electrons heavier are left out."], "structure": {"cell": {"a": 3.253, "c": 17.808}, "sites": [["Y", "2g", 0, 0, 0.193], ["Y", "2g", 0, 0, 0.3976], ["Ti", "1a", 0, 0, 0], ["Ir", "1d", 0.5, 0.5, 0.5], ["Ir", "2h", 0.5, 0.5, 0.0803], ["Ir", "2h", 0.5, 0.5, 0.2936]], "relaxed_in": "r²SCAN", "starting_structure": "a guess, made by putting other elements into a known structure and scaling its cell"}, "values": {"plasma_frequency_eV": 3.63, "rms_fermi_velocity_1e5_m_per_s": 5.04, "resistivity_times_mean_free_path_1e-16_ohm_m2": 21.6, "lowest_plasma_frequency_eV": 3.02, "highest_plasma_frequency_eV": 3.9, "resistivity_times_mean_free_path_along_best_axis_1e-16_ohm_m2": 20.9, "resistivity_times_mean_free_path_along_worst_axis_1e-16_ohm_m2": 23.1}, "ground_state": {"method": "r²SCAN", "program": "dft", "energy_above_hull_meV_per_atom": 90, "magnetic_order": "none"}, "notes_on_the_results": {"notes": ["The plasma frequency is 3.90 eV in the ab plane and 3.02 along c, with a root mean square of 3.63. On their own k-mesh, these sums have 0.37 states per eV and atom at the Fermi level.", "The resistivity times λ is 20.9 × 10⁻¹⁶ Ω m² in the ab plane and 23.1 along c, with a harmonic mean of 21.6."]}, "run_times": {"this_property": ["r²SCAN single point with band energies (10 atoms, 288 k-points, bands at 56 k-points): 18 s on 4 vCPUs (AMD EPYC).", "r²SCAN single point with band energies, 9 runs (10 atoms, 288 k-points): from 10 s (bands at 128 k-points) to 25 s (bands at 882 k-points) on 16 vCPUs (AMD EPYC), summing to 2.8 min.", "BoltzTraP2, band interpolation and Boltzmann transport, 5 runs (10 atoms): from 11 s (12 bands, 56 irreducible k-points) to 38 s (10 bands, 1,764 irreducible k-points) on 4 vCPUs (AMD EPYC), summing to 93 s.", "Together these used 52 vCPU-minutes."]}}